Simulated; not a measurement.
{"reaction": "Ga(C2H5)3 + CH3 → Ga(C2H4)(C2H5)2 + CH4", "what": "Abstraction in the gas: CH3 takes H from C.", "about": "One reaction of two uncharged molecules in the gas. The first is a precursor for atomic layer or chemical vapour deposition, a fragment of one or the product of its earlier exchanges, and the other a co-reactant, etchant, by-product or radical that it may meet. Such reactions run where doses overlap, and are only analogues of those on a surface. The reaction was listed by rule, so the same pair may react faster in another way, and its molecules may never have been made. Each is taken as a monomer, though some, such as BH3 and many of Al's, dimerise. Formulas show which atoms are joined, and no multiple bonds.", "method": {"program": "PySCF 2.15.1, in Gaussian basis sets with density fitting. Elements beyond Kr have scalar-relativistic core potentials, and lighter ones no relativity.", "search": "The learned potential OrbMol-v2 searched each molecule's shapes, conformers and spins. It sought the path from random guesses with the bonds half made, and by drawing the free molecules together, and followed each saddle down on both sides. Isomers of one complex are taken to interconvert freely.", "structures": "The lowest few forms of each molecule and the lowest path's saddles were relaxed in ωB97X-D3(BJ), in def2-TZVP with def2-SVP on C and H. So were that path's intermediates, and the reactants' complex and the deepest one where the potential binds them by over 34 kJ/mol, in one whole spin. That functional also gave the harmonic vibrations (by finite differences), the dipoles, the Mayer bond orders and the Hirshfeld charges, whose free atoms are spherical, spin-restricted Hartree–Fock ones.", "energies": "Single points on those structures in def2-TZVPD, with no counterpoise correction. ωB97M-V is the main method, and each molecule has the spin that is lowest in it. Open shells are unrestricted, and so is a singlet saddle, pair's complex or molecule with a partly filled d shell, where ωB97X-D3(BJ) finds that lower. Those states were tested for stability only in that functional, from which the others start. The d⁰ molecules of Cr, Ru and Os were tested too, unless a doubt says otherwise, but are taken as open shells only where all four functionals prefer that by 8 kJ/mol or more, since exact exchange favours it. Other singlet molecules are restricted and untested. r²SCAN has no exact exchange, and usually puts barriers too low. Spin–orbit coupling is left out, but for the levels of free O, OH and halogen atoms, which are from separate first-order PBE0 runs in our DFT code.", "thermal_terms": "Ideal gases at 1 bar, of rigid rotors with unscaled harmonic vibrations, each in one conformer. The entropy of modes under about 100 cm⁻¹ is damped by Grimme's formula. All the methods share these terms.", "rates": "Transition-state theory from the free reactants over each saddle, with Eckart's tunnelling. That is in series with their meeting, as hard spheres 5 Å across, and with the products' parting, by detailed balance with such a meeting (or for a single product, with its falling apart at kT/h). They're forward rates, in the limit of high pressure, with any complex in a steady state. An error of 10 kJ/mol changes one eightfold at 300 °C. The shared entropies' error can be tenfold too, and isn't in the spread."}, "known_errors": ["Against measurements on small molecules, ωB97M-V missed three of our five marks. Its reaction enthalpies are off by 7 kJ/mol on average (8%) in 27 cases with no transition metal, which passed, and by 20 (24%) in 14 with one, which missed. Its 16 rates of abstraction are off threefold on average, which passed. Its 12 other rates are off twentyfold, and their changes between like cases by 106%, which missed. The worst are its only two of transition metals: Ti(NMe2)4 with NH3 is ten million times too slow, for no known reason, and Fe(CO)4 with H2, which changes spin, 20,000 times too fast. Its 20 activation energies are off by 7 kJ/mol (42%), which missed. In that order CCSD(T), which lacks that Ti case, is off by 6%, 16%, elevenfold, eightfold and 21%. Four more cases have no calculated rate. Nearly all the rates are of silanes and germanes, and none is of Mo, W, Ru, Rh or Ir, nor of an exchange between centres, a silylation, an addition to an oxo or a transfer of O.", "In 47 random cases with a rate, most of them small, a separate search from other random starts gave one over ten times higher in 1 (2%), by 300,000 times, and over ten times lower in 2.", "DFT refines only the potential's lowest saddle for a stage, unless that fails. "], "molecules": {"Ga(C2H5)3": {"spin": "singlet", "reacting_bonds": ["C–H 1.10 Å, order 0.97"], "charges_e": ["Ga +0.50", "C -0.13"], "dipole_D": 0.0, "symmetry_number": 3}, "CH3": {"spin": "doublet", "dipole_D": 0.0, "symmetry_number": 6}, "Ga(C2H4)(C2H5)2": {"spin": "doublet", "charges_e": ["Ga +0.42"], "dipole_D": 0.23, "symmetry_number": 1}, "CH4": {"spin": "singlet", "reacting_bonds": ["C–H 1.10 Å, order 1.00"], "dipole_D": 0.0, "symmetry_number": 12}}, "reaction_enthalpy_at_298_K_kJ_mol": {"ωB97M-V": -66.6, "PW6B95-D3(BJ)": -77.2, "PBE0-D3(BJ)": -67.1, "r²SCAN-D4": -65.9, "range": "11.3 kJ/mol, 16% of their mean size", "signs": "agree"}, "of_which_zero_point_kJ_mol": 8.2, "reaction_entropy_at_298_K_J_mol_K": -11.4, "ωB97M-V_reaction_free_energy_at_1_bar_kJ_mol": {"100 °C": -62.8, "200 °C": -62.2, "300 °C": -61.7, "400 °C": -61.2}, "paths": [{"whole_spin": "doublet", "tries": 224, "path": "The lowest found. A lower one may exist.", "stages": [{"saddle_between": "the reactants' complex and the products' complex, by descents on the potential, whose saddle is like this one", "imaginary_mode_cm-1": "1747i", "enthalpy_over_the_free_reactants_at_298_K_kJ_mol": {"ωB97M-V": 43.6, "PW6B95-D3(BJ)": 33.2, "PBE0-D3(BJ)": 30.1, "r²SCAN-D4": 28.9, "range": "14.7 kJ/mol, 43% of their mean size", "signs": "agree"}, "of_which_zero_point_kJ_mol": -1.5, "entropy_at_298_K_J_mol_K": -137.1, "parting": ["C–H 1.30 Å, order 0.58"], "forming": ["C–H 1.41 Å, order 0.46"], "charge_on_the_first_reactants_atoms_e": 0.0, "spin_on_them": 0.5, "structure_Å": "Ga 0.00 0.00 0.00; C 0.80 -1.79 -0.25; H 0.07 -2.54 0.11; H 0.87 -1.98 -1.34; C 2.16 -1.99 0.42; H 2.09 -1.85 1.51; H 2.58 -2.99 0.25; H 2.90 -1.26 0.06; C -1.70 0.46 -0.91; H -1.66 1.52 -1.22; H -2.50 0.40 -0.16; C -2.03 -0.44 -2.10; H -2.99 -0.18 -2.58; H -2.09 -1.50 -1.80; H -1.25 -0.39 -2.89; C 0.87 1.36 1.16; H 1.77 0.93 1.63; H 0.19 1.66 1.97; C 1.23 2.54 0.28; H 1.56 2.04 -0.88; H 0.38 3.19 0.02; H 2.11 3.13 0.57; C 1.80 1.29 -2.05; H 0.82 1.02 -2.48; H 2.34 2.00 -2.68; H 2.40 0.43 -1.75"}], "lowest_complexes_found": [{"what": "the reactants' complex", "enthalpy_over_the_free_reactants_at_298_K_kJ_mol": {"ωB97M-V": -21.7, "PW6B95-D3(BJ)": -22.4, "PBE0-D3(BJ)": -22.5, "r²SCAN-D4": -24.8, "range": "3.1 kJ/mol, 14% of their mean size", "signs": "agree"}, "entropy_at_298_K_J_mol_K": -128.8, "parting": ["C–H 1.10 Å, order 0.97"], "forming": ["C–H 3.30 Å, order 0.00"], "other_bonds_between_the_two": ["Ga–C 2.55 Å, order 0.30"], "charge_on_the_first_reactants_atoms_e": -0.13, "spin_on_them": 0.17}]}], "rates": {"°C": [100, 200, 300, 400], "log10_rate_constant_cm3_per_molecule_and_s": {"ωB97M-V": [-18.7, -17.7, -16.9, -16.3], "PW6B95-D3(BJ)": [-17.3, -16.5, -15.9, -15.5], "PBE0-D3(BJ)": [-16.9, -16.2, -15.7, -15.2], "r²SCAN-D4": [-16.8, -16.1, -15.6, -15.1], "range": [1.9, 1.6, 1.3, 1.2]}, "ωB97M-V_log10_chance_per_collision": [-9.5, -8.5, -7.7, -7.2], "ωB97M-V_limited_at_300_°C_by": "a saddle", "ωB97M-V_tunnelling_factor_at_the_highest_saddle": [10.0, 3.8, 2.4, 1.9]}, "run_times": ["search over shapes, conformers and spins, with the learned potential OrbMol-v2, 4 runs (4 to 22 atoms): 9 to 103 s each on 4 vCPUs (AMD EPYC, Intel Xeon).", "ωB97X-D3(BJ) relaxations and vibrations, and single points in four functionals, in PySCF, 2 runs (21 to 22 atoms): 920 to 1,628 s each on 8 vCPUs (AMD EPYC).", "ωB97X-D3(BJ) relaxations and vibrations, and single points in four functionals, in PySCF, 2 runs (4 to 5 atoms): 15 to 17 s each on 4 vCPUs (AMD EPYC).", "search for a reaction's path, with the learned potential OrbMol-v2, 2 runs (26 atoms): 763 to 989 s each on 16 vCPUs (AMD EPYC).", "ωB97X-D3(BJ) saddle search and vibrations, and single points in four functionals, in PySCF (26 atoms): 2,391 s on 8 vCPUs (AMD EPYC).", "ωB97X-D3(BJ) relaxation of a complex, its vibrations, and single points in four functionals, in PySCF (26 atoms): 2,343 s on 8 vCPUs (AMD EPYC)."]}